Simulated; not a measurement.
{"material": "amorphous Si₇₃La₂₇ oxynitride with 38% N", "family": "silicate, aluminate and oxynitride glasses", "design": {"Al": 0, "Mg": 0, "Sr": 0, "La": 27, "Y": 0, "Sc": 0, "Ta": 0, "Ti": 0, "nitrogen": 38}, "nominal_atomic_percent": {"Si": 28.43, "La": 10.52, "O": 37.85, "N": 23.2}, "method": "One small cell of this glass, which a learned potential quenched from the melt. r²SCAN in the DFT code relaxed the atoms without spin, in a cell whose volume the potential had set, and HSE06 was run on the result. A gap lies between a cell's highest filled and lowest empty levels at Γ, so tail and defect states count. The formation energy is from the elements' crystals and O₂ and N₂ molecules, with no correction. The quench is many orders of magnitude faster than any real melt's, and the glass has no hydrogen or pores, so a deposited film may be denser or lighter. This composition may crystallise, unmix or lose nitrogen when it is really melted.", "check_against_measurements": "None of these values has been checked against measurements.", "atoms_in_the_cell": {"La": 8, "N": 18, "O": 29, "Si": 22}, "shows_crystalline_order": false, "formation_energy_ev_per_atom": -2.377, "r2scan_gap_ev": 3.414, "hse06_gap_ev": 4.404, "relaxation": {"converged": true, "steps": 7, "energy_change_ev": -0.145, "largest_force_left_ev_per_angstrom": 0.039}, "structure_from_the_learned_potential": {"cubic_cell_side_angstrom": 10.147, "positions_angstrom": {"La": [[1.82, 8.854, 8.168], [5.911, 7.277, 8.692], [7.611, 0.292, 2.969], [4.602, 2.495, 0.17], [2.242, 6.142, 0.648], [0.815, 4.785, 7.092], [1.077, 0.184, 1.567], [2.345, 3.861, 3.62]], "N": [[6.866, 3.377, 6.098], [5.505, 8.77, 6.787], [4.528, 7.646, 4.203], [0.532, 8.26, 10.017], [7.478, 2.69, 3.388], [3.218, 0.202, 3.741], [9.59, 6.742, 4.732], [0.67, 1.689, 9.686], [7.34, 0.785, 7.004], [4.397, 1.171, 6.307], [9.995, 10.083, 7.641], [5.372, 0.537, 8.882], [5.137, 5.48, 7.362], [7.859, 9.321, 9.294], [9.98, 4.448, 9.34], [9.199, 3.22, 1.205], [3.74, 3.117, 8.263], [5.746, 4.987, 4.495]], "O": [[5.933, 6.489, 2.102], [1.76, 8.184, 4.162], [2.515, 5.604, 8.322], [1.919, 3.562, 1.094], [9.869, 4.062, 3.798], [3.208, 8.331, 1.958], [5.677, 9.002, 0.81], [3.702, 8.039, 9.626], [7.527, 5.999, 6.416], [1.935, 1.258, 7.404], [1.788, 5.622, 4.99], [1.078, 7.355, 6.698], [9.526, 2.522, 7.138], [5.751, 10.061, 4.446], [7.178, 4.825, 0.36], [7.602, 3.048, 8.766], [6.712, 1.181, 0.962], [8.386, 8.258, 6.868], [0.805, 5.956, 2.442], [3.355, 0.391, 0.645], [4.406, 5.037, 9.943], [2.447, 3.183, 5.86], [3.674, 5.461, 2.716], [9.02, 9.254, 1.65], [8.27, 5.722, 2.661], [9.863, 1.484, 3.086], [7.16, 7.975, 4.612], [4.911, 2.424, 3.977], [7.971, 7.165, 0.438]], "Si": [[9.039, 8.446, 0.217], [7.804, 2.443, 7.217], [8.408, 9.698, 7.667], [1.103, 7.074, 5.125], [5.671, 8.515, 5.14], [5.609, 0.298, 7.234], [8.227, 7.248, 5.626], [3.227, 8.67, 3.616], [3.194, 2.231, 6.954], [7.319, 6.057, 1.434], [6.216, 4.997, 6.193], [3.959, 4.796, 8.372], [6.51, 0.027, 9.999], [0.543, 3.218, 0.249], [9.054, 2.903, 2.879], [9.695, 5.679, 3.366], [0.399, 1.431, 8.039], [4.422, 0.951, 4.602], [4.028, 9.07, 0.7], [8.436, 3.908, 9.944], [6.321, 3.306, 4.397], [4.977, 6.12, 3.41]]}}, "structure_relaxed_by_dft": {"cubic_cell_side_angstrom": 10.147, "positions_angstrom": {"La": [[1.854, 8.903, 8.105], [5.889, 7.259, 8.723], [7.607, 0.334, 2.987], [4.593, 2.484, 0.16], [2.205, 6.153, 0.611], [0.789, 4.771, 7.089], [1.042, 0.191, 1.504], [2.342, 3.85, 3.634]], "N": [[6.843, 3.369, 6.114], [5.484, 8.767, 6.803], [4.54, 7.652, 4.184], [0.538, 8.29, 10.037], [7.486, 2.72, 3.394], [3.252, 0.199, 3.736], [9.605, 6.734, 4.734], [0.642, 1.709, 9.678], [7.34, 0.778, 7.015], [4.397, 1.164, 6.318], [9.994, 10.085, 7.635], [5.364, 0.545, 8.896], [5.138, 5.495, 7.368], [7.852, 9.317, 9.297], [9.994, 4.463, 9.346], [9.184, 3.229, 1.198], [3.754, 3.117, 8.26], [5.745, 4.985, 4.51]], "O": [[5.943, 6.461, 2.097], [1.777, 8.19, 4.149], [2.503, 5.581, 8.309], [1.892, 3.541, 1.14], [9.894, 4.06, 3.788], [3.193, 8.311, 1.942], [5.654, 9.004, 0.81], [3.689, 8.029, 9.608], [7.553, 5.965, 6.415], [1.922, 1.286, 7.405], [1.832, 5.619, 4.995], [1.095, 7.356, 6.677], [9.518, 2.537, 7.148], [5.772, 10.055, 4.48], [7.193, 4.842, 0.346], [7.603, 3.058, 8.767], [6.704, 1.168, 0.976], [8.396, 8.243, 6.873], [0.79, 5.994, 2.433], [3.314, 0.36, 0.608], [4.388, 5.058, 9.925], [2.487, 3.195, 5.86], [3.691, 5.435, 2.705], [8.988, 9.301, 1.64], [8.262, 5.692, 2.683], [9.847, 1.495, 3.072], [7.15, 7.936, 4.638], [4.93, 2.409, 4.007], [8.004, 7.165, 0.469]], "Si": [[9.038, 8.465, 0.227], [7.806, 2.438, 7.226], [8.41, 9.687, 7.665], [1.13, 7.064, 5.106], [5.677, 8.513, 5.154], [5.606, 0.301, 7.252], [8.238, 7.229, 5.64], [3.238, 8.674, 3.586], [3.198, 2.229, 6.959], [7.346, 6.046, 1.438], [6.216, 4.995, 6.209], [3.953, 4.79, 8.366], [6.5, 0.021, 10.006], [0.533, 3.234, 0.257], [9.055, 2.919, 2.86], [9.703, 5.67, 3.366], [0.379, 1.44, 8.036], [4.445, 0.937, 4.615], [4.008, 9.057, 0.682], [8.449, 3.916, 9.936], [6.326, 3.312, 4.406], [4.978, 6.113, 3.408]]}}, "run_times": ["a learned potential's quench at 7 K/ps in LAMMPS, 4 melts to a run, 4 runs (398 to 403 atoms): 3,408 to 3,548 s each on 4 vCPUs (Intel Xeon).", "a learned potential's quench of 6 small cells in LAMMPS (82 atoms): 310 s on 4 vCPUs (AMD EPYC).", "r²SCAN relaxation, 6 runs (77 to 82 atoms): 46 to 89 s each on 16 vCPUs (AMD EPYC).", "r²SCAN single point, 6 runs (77 to 82 atoms): 6 to 20 s each on 16 vCPUs (AMD EPYC).", "HSE06 single point, 6 runs (77 to 82 atoms): 14 to 23 s each on 16 vCPUs (AMD EPYC, Intel Xeon)."]}